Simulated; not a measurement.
{"formula": "FrTa(PO4)2", "space_group": "C2/m", "property": "effective masses", "method": {"name": "r²SCAN without spin–orbit coupling or phonons, as the bare bands' conductivity masses, averaged over each edge's carriers at 300 K", "program": "The DFT code and BoltzTraP2 26.3.1"}, "notes": ["A carrier's mass is the harmonic mean over directions.", "The distance to the next band is the least at one k-point, among the states within 0.1 eV of the edge.", "Spin–orbit coupling on its heavy atoms can change the masses markedly.", "Coordinates of k are in the reciprocal axes of the conventional cell.", "The remaining notes are on the crystal's structure and ground state.", "Nearly all the compounds of Fr from which the hull is built are copies of like elements' compounds, so a missing competing phase is likelier than usual.", "In a wide-gap oxide of Ti, V, Nb, Ta, Mo or W, the gap in r²SCAN is typically 0 to 15% below the measured edge of absorption, by our tests."], "caution": "Some of these results are doubtful; see the notes after them.", "structure": {"cell": {"a": 8.768, "b": 5.251, "c": 9.08, "beta": 93.31}, "sites": [["Fr", "2a", 0, 0, 0], ["Ta", "2c", 0, 0, 0.5], ["P", "4i", 0.3555, 0, 0.6879], ["O", "4i", 0.2099, 0, 0.5812], ["O", "4i", 0.3228, 0, 0.8457], ["O", "8j", 0.0502, 0.2637, 0.3562]], "relaxed_in": "r²SCAN", "starting_structure": "a guess, made by putting other elements into another crystal's structure, with its cell estimated from like compounds, by learned potentials and a fit to DFT's volumes"}, "values": {"electron_mass_mₑ": 1.5, "electron_masses_by_direction_mₑ": {"along b": 0.7, "along a": 1.8, "normal to the ab plane": 21}, "electron_density_of_states_mass_mₑ": 2.0, "effective_density_of_conduction_states_at_300_K_per_cm3": 7.2e+19, "conduction_bottom_at": "Γ", "distance_to_the_next_conduction_band_eV": 0.15, "hole_mass_mₑ": 4.9, "hole_masses_by_direction_mₑ": {"along b": 2.3, "at 5° from the normal to the ab plane": 8.3, "at 5° from a": 17}, "hole_density_of_states_mass_mₑ": 5.4, "effective_density_of_valence_states_at_300_K_per_cm3": 3.2e+20, "valence_top_at": "zone-boundary point k = (1, 0, −0.5)", "distance_to_the_next_valence_band_eV": 0.08}, "ground_state": {"method": "r²SCAN", "program": "dft", "energy_above_hull_meV_per_atom": 0, "magnetic_order": "none"}, "notes_on_the_results": {"on_the_method": {"known_error": "We have no test on bands as narrow as its holes', whose masses depend strongly on the functional, and whose real carriers often hop as small polarons, while in our tests the electrons' masses of 12 semiconductors were 8% off HSE06's."}}, "run_times": {"this_property": ["r²SCAN single point with band energies, 5 runs (12 atoms, 50 k-points): from 8 s (bands at 78 k-points) to 30 s (bands at 320 k-points) on 16 vCPUs (Intel Xeon), summing to 99 s.", "BoltzTraP2, band interpolation and Boltzmann transport (12 atoms, 6 bands, 586 irreducible k-points): 8 s on 4 vCPUs (AMD EPYC).", "Together these used 27 vCPU-minutes."]}}